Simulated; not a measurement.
{"formula": "Ta11Nb5", "space_group": "Pm", "property": "orbital make-up of the electronic states", "method": {"name": "r²SCAN, with Löwdin's projections of the states", "program": "our DFT code", "known_error": "In our tests on 61 crystals, our DFT code and VASP agreed within 0.05 eV on a centre and 1 point on a share nine times in ten, but another choice of orbitals often changes a share by 10 to 60% of itself, and typically moves a centre by 0.1 eV, or by 0.3 for an early metal's d and 0.7 for a metal's p."}, "notes": ["Our DFT code projects the states on free atoms' orbitals, made orthogonal by Löwdin's method, and our own script averages over energy, so counts and shares are approximate.", "A shell's centre is the mean energy of the middle 80% of its filled states, over all its element's atoms, and its marks are the means around their 10% and 90% points. Its count includes its share of the bonds, so a formally empty shell has one too.", "Energies are from the Fermi level, and states are counted down to −17 eV. A shell may have gaps between its marks, so its centre is a mean and needn't be a level. Weight in a distant band can pull a mark far out, and the centre too.", "Densities of states are of both spins, and are converged to about 5%, except beside narrow peaks and in dips. Those at the Fermi level are averaged over about 0.1 eV, so beside a steep edge they take in its tail.", "The rest of the states lies in shells that aren't named, such as most elements' outer s, or in no orbital, as between the atoms. Most metals' empty p shells aren't projected on, so their neighbours' counts and shares take in part of that weight.", "These states are calculated without spin–orbit coupling, which would split Ta 5d."], "values": {"filled_shells": {"Ta 5d": {"electrons_per_atom": 4.0, "centre_eV": -1.7, "lower_mark_eV": -3.6, "upper_mark_eV": -0.3}, "Nb 4d": {"electrons_per_atom": 4.3, "centre_eV": -1.68, "lower_mark_eV": -3.6, "upper_mark_eV": -0.3}}, "states_at_the_fermi_level_per_eV_per_atom": 1.29, "mean_states_per_eV_per_atom_in_ranges_from_the_fermi_level": {"−1.5 to 0 eV": 1.53, "−0.3 to 0 eV": 1.57, "0 to 0.3 eV": 1.12, "0 to 1.5 eV": 0.61}, "shares_at_the_fermi_level_percent": {"Ta 5d": 59, "Nb 4d": 26, "the rest": 15}, "states_at_the_fermi_level_per_eV_per_atom_of_its_element": {"Ta 5d": 1.1, "Nb 4d": 1.06}}, "structure": {"cell": {"a": 6.616, "b": 6.586, "c": 6.617, "beta": 90.02}, "sites": [["Ta", "1a", 0, 0, 0], ["Ta", "1a", 0.0001, 0, 0.4987], ["Ta", "1a", 0.4987, 0, 0.4986], ["Ta", "1b", 0.0001, 0.5, 0], ["Ta", "1b", 0.4986, 0.5, 0.0001], ["Ta", "2c", 0.2496, 0.2503, 0.749], ["Ta", "2c", 0.7491, 0.2503, 0.2496], ["Ta", "2c", 0.7491, 0.2502, 0.749], ["Nb", "1a", 0.4987, 0, 1.0001], ["Nb", "1b", 0.4986, 0.5, 0.4985], ["Nb", "1b", 1.0002, 0.5, 0.4986], ["Nb", "2c", 0.2498, 0.2504, 0.2497]], "relaxed_in": "r²SCAN", "starting_structure": "a guess, made by putting other elements into another crystal's structure, and relaxing or resizing it with learned potentials"}, "ground_state": {"method": "r²SCAN", "program": "our DFT code", "energy_above_hull_meV_per_atom": 8, "magnetic_order": "none"}, "notes_on_the_results": {"notes": ["Within 1.5 eV of the Fermi level the density of states, per eV and atom and averaged over about 0.1 eV, is highest (2.09) at the lower end of that range. Within 1.5 eV of the Fermi level it is lowest (0.29) at +1.45 eV."]}, "run_times": {"this_property": ["Our DFT code, r²SCAN single point with density of states (16 atoms, 6×6×6 k-mesh, 10×10×10 k-mesh for the density of states): 3.1 min on 16 vCPUs (AMD EPYC)."]}}